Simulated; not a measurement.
{"formula": "Nb3Mn3Ge2Si", "space_group": "P-62m", "property": "orbital make-up of the electronic states", "method": {"name": "r²SCAN, with Löwdin's projections of the states", "program": "our DFT code", "known_error": "In our tests on 61 crystals, our DFT code and VASP agreed within 0.05 eV on a centre and 1 point on a share nine times in ten, but another choice of orbitals often changes a share by 10 to 60% of itself, and typically moves a centre by 0.1 eV, or by 0.3 for an early metal's d and 0.7 for a metal's p."}, "notes": ["Our DFT code projects the states on free atoms' orbitals, made orthogonal by Löwdin's method, and our own script averages over energy, so counts and shares are approximate.", "A shell's centre is the mean energy of the middle 80% of its filled states, over all its element's atoms, and its marks are the means around their 10% and 90% points. Its count includes its share of the bonds, so a formally empty shell has one too.", "Energies are from the Fermi level, and states are counted down to −12 eV, or −17 for Nb 4d, Ge 4s, Ge 4p and Si 3p. A shell may have gaps between its marks, so its centre is a mean and needn't be a level. Weight in a distant band can pull a mark far out, and the centre too.", "Densities of states are of both spins, and are converged to about 5%, except beside narrow peaks and in dips. Those at the Fermi level are averaged over about 0.1 eV, so beside a steep edge they take in its tail.", "The rest of the states lies in shells that aren't named, such as most elements' outer s, or in no orbital, as between the atoms. Most metals' empty p shells aren't projected on, so their neighbours' counts and shares take in part of that weight.", "The remaining notes are on the crystal's structure and ground state.", "A non-collinear magnetic order, of which none was calculated, may be lower.", "r²SCAN can give a metal moments that are too large, or that the real one lacks, and can choose the wrong order.", "r²SCAN's large moments on Mn made several metals' volumes over 5% too large in our tests."], "caution": "The crystal's structure or ground state is in some doubt; see the notes after the results.", "structure": {"cell": {"a": 6.592, "c": 3.607}, "sites": [["Nb", "3f", 0.4076, 0, 0], ["Mn", "3g", 0.7564, 0, 0.5], ["Ge", "2d", "1/3", "2/3", 0.5], ["Si", "1a", 0, 0, 0]], "relaxed_in": "r²SCAN", "starting_structure": "a guess, made by putting other elements into another crystal's structure, and relaxing or resizing it with learned potentials"}, "values": {"filled_shells": {"Nb 4d": {"electrons_per_atom": 4.5, "centre_eV": -2.41, "lower_mark_eV": -6.1, "upper_mark_eV": -0.5}, "Mn 3d": {"electrons_per_atom": 5.7, "centre_eV": -2.62, "lower_mark_eV": -4.5, "upper_mark_eV": -0.8}, "Ge 4s": {"electrons_per_atom": 1.3, "centre_eV": -9.72, "lower_mark_eV": -10.6, "upper_mark_eV": -7.0}, "Ge 4p": {"electrons_per_atom": 3.1, "centre_eV": -3.7, "lower_mark_eV": -5.6, "upper_mark_eV": -1.7}, "Si 3p": {"electrons_per_atom": 3.2, "centre_eV": -3.87, "lower_mark_eV": -5.8, "upper_mark_eV": -1.4}}, "states_at_the_fermi_level_per_eV_per_atom": 0.5, "mean_states_per_eV_per_atom_in_ranges_from_the_fermi_level": {"−1.5 to 0 eV": 0.73, "−0.3 to 0 eV": 0.53, "0 to 0.3 eV": 0.52, "0 to 1.5 eV": 0.61}, "shares_at_the_fermi_level_percent": {"Nb 4d": 53, "Mn 3d": 35, "Ge 4p": 4, "Si 3p": 2, "the rest": 5}, "states_at_the_fermi_level_per_eV_per_atom_of_its_element": {"Nb 4d": 0.81, "Mn 3d": 0.53, "Ge 4s": 0.005, "Ge 4p": 0.095, "Si 3p": 0.079}}, "ground_state": {"method": "r²SCAN", "program": "our DFT code", "energy_above_hull_meV_per_atom": 0, "magnetic_order": "antiferromagnetic"}, "notes_on_the_results": {"notes": ["Within 1.5 eV of the Fermi level the density of states, per eV and atom and averaged over about 0.1 eV, is highest (1.03) at −1.30 eV. Within 1.5 eV of the Fermi level it is lowest (0.34) at +0.50 eV.", "The remaining notes are on the crystal's structure and ground state.", "In its magnetic order, a distortion shifts atoms by up to 0.02 Å, which is averaged out in the structure that is given."]}, "run_times": {"this_property": ["Our DFT code, r²SCAN single point with density of states (18 atoms, 180 k-points, 1,080-point k-mesh for the density of states, spin-polarised): 2.5 min on 16 vCPUs (AMD EPYC)."]}}